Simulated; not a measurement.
{"formula": "La4GeSb2", "space_group": "I-42d", "property": "magnetic ground state among collinear orders", "method": {"name": "r²SCAN+rVV10", "program": "dft", "known_error": "On metals with no moment on V to Ni or in an f shell in our tests, it told rightly whether a magnet has a net moment or is an antiferromagnet in 4 of 7, gave moments to 7 of 18 that have no magnetic order, and made weak magnets' moments several times too large. Its competing phases and elements may have used any of our builds. Put on one zero, their energies agreed within 0.13 meV per atom in nine of ten, but about one magnetic run in fifty ended in another state."}, "notes": ["The moments are spins alone, and a site's is that within a sphere whose radius is about 0.4 of its atom's shortest bond.", "The values with spin–orbit coupling rest on a further run, with no atom moved and the spins started along c. All the others leave it out.", "The polarisation is averaged over about 0.1 eV."], "caution": "Some of these results are doubtful; see the notes after them.", "values": {"magnetic_order": "ferromagnetic", "kind_of_order_is_decided_in_this_method": false, "net_moment_μB_per_formula_unit": 1.39, "magnetisation_T": 0.073, "site_moments_μB": {"La": 0.13}, "spin_polarisation_at_fermi_level_percent": 10, "with_spin_orbit": {"net_spin_moment_μB_per_formula_unit": 1.38}, "without_it_on_the_same_k_points": {"net_spin_moment_μB_per_formula_unit": 1.37}, "list_of_orders": [{"order": "parallel spins", "energy_meV_per_magnetic_atom": 0}, {"order": "no moments", "energy_meV_per_magnetic_atom": 2.4}]}, "structure": {"cell": {"a": 9.523, "c": 9.704}, "sites": [["La", "16e", 0.0692, 0.1907, 0.298], ["Ge", "4a", 0, 0, 0], ["Sb", "8d", 0.3834, 0.25, 0.125]], "relaxed_in": "r²SCAN+rVV10", "starting_structure": "a guess, made by putting other elements into another crystal's structure, and relaxing or resizing it with learned potentials"}, "ground_state": {"method": "r²SCAN+rVV10", "program": "dft", "energy_above_hull_meV_per_atom": 7}, "notes_on_the_results": {"notes": ["By their coarse meshes of k-points, the list's energies can be several meV off.", "The magnetic order is undecided, since the lowest states are too close to rank with confidence. One of them has no moments, and the values are for another. DFT often gives a metal weak moments that the real one lacks, so this one's may not be real.", "This is the lowest state found from seven collinear starts. The list's distances and energies, per La, are from rougher runs with fewer k-points, on the structure relaxed from parallel spins. With the two compared states relaxed and with the full k-points, the best other state lies 1.7 meV per La higher."]}}